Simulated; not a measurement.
{"property": "energy of slip along a plane", "host": "Ru", "host_structure": "hcp", "slip": "slip by 1/3[-1 2 -1 0] on (1 0 -1 0)", "condition": "+2% of biaxial strain", "series": ["The slip by 1/3[-1 2 -1 0] on (1 0 -1 0) in hcp Ru, by biaxial strain"], "definition": "It's the generalised stacking-fault energy: the excess over the perfect crystal, for each unit of area, as the crystal above a plane slips on that below. Its highest value is the unstable fault energy, and isn't a dislocation's Peierls barrier. On the straight path the atoms and the cell relax only along the normal. Its second half mirrors its first. On the free path they also relax sideways, at right angles to the vector. No atom relaxes along the vector, and the plane keeps its smallest cell, so a lower route may exist. The strain lies in the fault's plane, and the crystal is free along the normal.", "method": "r²SCAN, with plane waves and PAW, in a leaning periodic cell of 20 atoms with no vacuum, and one slip plane in its 23 Å. The learned potential PET-MAD mapped 121 shifts, up to 0.9 Å to either side of the straight path, in the unstrained neutral crystal. Its lowest route gave the free path's starts. The plane waves faded out smoothly about a cutoff of 450 eV, with Gaussian smearing of 0.2 eV, and energies are taken to zero width. It was relaxed on 17×11×2 k-points, and its energy is on 31×20×4. The DFT code's search for lower electronic states ran on each final structure, and included magnetic ones. PBEsol, RPBE and LDA repeated the highest points as single points on r²SCAN's structures, at 360, 360 and 360 eV. The structures were scaled by 0.996 for PBEsol, 1.011 for RPBE and 0.990 for LDA, which brings the pure host to that functional's own volume. There is no spin–orbit coupling, and no vibration or temperature. Neighbours are listed out to 3.22 Å, or to 1.22 times the nearest one's distance if that is more.", "known_errors": "The energy of slip hasn't been checked against measurements. Cells half as long again moved six curves' tops by 0.3% on average. A search on a wider grid, with about four times the points, found no lower unbroken path for any of 20 curves drawn at random. The effect of strain or of carriers hasn't been checked against measurements.", "geometry_r2SCAN": {"vector_in_the_printed_cells_ang": [-2.758, 0.0, 0.0], "its_length_ang": 2.758, "gap_between_the_atomic_planes_ang": 1.553}, "straight_path": {"highest_energy_mJ_per_m2": {"r2SCAN": 1305, "PBEsol": 1365, "RPBE": 1180, "LDA": 1413}, "agreement": "The methods agree on the sign. They span 233, or 18% of their mean size.", "its_share_of_the_vector": 0.45, "steepest_slope_r2SCAN_GPa": 18.33, "curve_r2SCAN": {"share_of_the_vector": [0.1, 0.2, 0.3, 0.4, 0.45, 0.5], "energy_mJ_per_m2": [241, 727, 1131, 1293, 1305, 1303], "restoring_stress_GPa": [15.5, 17.4, 10.39, 2.06, 0.16, 0.0], "expansion_along_the_normal_ang": [0.02, 0.08, 0.15, 0.19, 0.2, 0.2], "shortest_distance_across_the_plane_ang": ["Ru–Ru 2.60", "Ru–Ru 2.58", "Ru–Ru 2.57", "Ru–Ru 2.55", "Ru–Ru 2.54", "Ru–Ru 2.54"]}, "at_the_highest_point_r2SCAN": {"on_the_coarser_mesh_mJ_per_m2": 1297, "nearest_inequivalent_atoms": [{"element": "Ru", "height_ang": -3.94, "neighbours_ang": "2 Ru at 2.625, 2 Ru at 2.676, 4 Ru at 2.690, 2 Ru at 2.707, 2 Ru at 2.758", "bader_charge_e": 0.0}, {"element": "Ru", "height_ang": -3.16, "neighbours_ang": "2 Ru at 2.615, 4 Ru at 2.690, 2 Ru at 2.709, 2 Ru at 2.717, 2 Ru at 2.758", "bader_charge_e": 0.01}, {"element": "Ru", "height_ang": -1.71, "neighbours_ang": "1 Ru at 2.541, 2 Ru at 2.615, 2 Ru at 2.625, 4 Ru at 2.720, 2 Ru at 2.758", "bader_charge_e": -0.01}, {"element": "Ru", "height_ang": -0.83, "neighbours_ang": "1 Ru at 2.541, 2 Ru at 2.709, 4 Ru at 2.720, 2 Ru at 2.758, 2 Ru at 3.003, 2 Ru at 3.128", "bader_charge_e": 0.0}], "cell_ang": [[2.758, 0.0, 0.0], [0.0, 4.348, 0.0], [-1.241, 0.0, 23.336]], "atoms_ang": ["Ru 0.000 3.261 0.750", "Ru 1.379 1.087 1.510", "Ru 1.379 3.261 3.064", "Ru 0.000 1.087 3.824", "Ru 0.000 3.261 5.369", "Ru 1.379 1.087 6.137", "Ru 1.379 3.261 7.698", "Ru 0.000 1.087 8.478", "Ru 0.000 3.261 9.932", "Ru 1.379 1.087 10.810", "Ru 0.138 3.261 12.469", "Ru 1.517 1.087 13.347", "Ru 1.517 3.261 14.801", "Ru 0.138 1.087 15.581", "Ru 0.138 3.261 17.142", "Ru 1.517 1.087 17.911", "Ru 1.517 3.261 19.455", "Ru 0.138 1.087 20.215", "Ru 0.138 3.261 21.769", "Ru 1.517 1.087 22.530"]}}, "free_path": {"highest_energy_mJ_per_m2": {"r2SCAN": 1196, "PBEsol": 1266, "RPBE": 1088, "LDA": 1304}, "agreement": "The methods agree on the sign. They span 216, or 18% of their mean size.", "its_share_of_the_vector": 0.34, "curve_r2SCAN": {"share_of_the_vector": [0.1, 0.2, 0.3, 0.34, 0.4, 0.5, 0.6, 0.7, 0.8, 0.9], "energy_mJ_per_m2": [241, 727, 1131, 1196, 1122, 1022, 1122, 1131, 727, 241], "restoring_stress_GPa": [15.49, 17.42, 10.41, -1.73, -5.77, 0.0, 5.77, -10.41, -17.42, -15.49], "expansion_along_the_normal_ang": [0.02, 0.08, 0.15, 0.15, 0.15, 0.14, 0.15, 0.15, 0.08, 0.02], "move_to_the_side_ang": [0.0, 0.0, 0.0, 0.49, 0.67, 0.74, 0.67, 0.0, 0.0, 0.0], "shortest_distance_across_the_plane_ang": ["Ru–Ru 2.60", "Ru–Ru 2.58", "Ru–Ru 2.57", "Ru–Ru 2.58", "Ru–Ru 2.55", "Ru–Ru 2.61", "Ru–Ru 2.55", "Ru–Ru 2.57", "Ru–Ru 2.58", "Ru–Ru 2.60"]}, "at_the_highest_point_r2SCAN": {"on_the_coarser_mesh_mJ_per_m2": 1188, "nearest_inequivalent_atoms": [{"element": "Ru", "height_ang": -3.91, "neighbours_ang": "2 Ru at 2.643, 2 Ru at 2.676, 1 Ru at 2.682, 3 Ru at 2.689, 2 Ru at 2.714, 2 Ru at 2.758", "bader_charge_e": 0.0}, {"element": "Ru", "height_ang": -3.15, "neighbours_ang": "2 Ru at 2.641, 2 Ru at 2.671, 2 Ru at 2.676, 2 Ru at 2.690, 2 Ru at 2.709, 2 Ru at 2.758", "bader_charge_e": 0.01}, {"element": "Ru", "height_ang": -1.65, "neighbours_ang": "1 Ru at 2.609, 4 Ru at 2.642, 4 Ru at 2.692, 2 Ru at 2.758", "bader_charge_e": 0.0}, {"element": "Ru", "height_ang": -0.87, "neighbours_ang": "1 Ru at 2.583, 1 Ru at 2.608, 2 Ru at 2.671, 4 Ru at 2.692, 2 Ru at 2.758, 1 Ru at 3.018", "bader_charge_e": 0.0}, {"element": "Ru", "height_ang": 5.48, "neighbours_ang": "3 Ru at 2.682, 5 Ru at 2.687, 2 Ru at 2.709, 2 Ru at 2.758", "bader_charge_e": -0.01}], "cell_ang": [[2.758, 0.0, 0.0], [0.0, 4.348, 0.0], [-0.938, -0.493, 23.29]], "atoms_ang": ["Ru 0.000 3.373 0.747", "Ru 1.379 1.199 1.507", "Ru 1.379 3.372 3.062", "Ru 0.000 1.198 3.822", "Ru 0.000 3.373 5.369", "Ru 1.379 1.198 6.130", "Ru 1.379 3.368 7.706", "Ru 0.000 1.203 8.461", "Ru 0.000 3.379 9.961", "Ru 1.379 1.204 10.749", "Ru 0.441 2.874 12.482", "Ru 1.821 0.697 13.269", "Ru 1.821 2.873 14.769", "Ru 0.441 0.710 15.524", "Ru 0.441 2.880 17.100", "Ru 1.821 0.704 17.861", "Ru 1.821 2.879 19.408", "Ru 0.441 0.705 20.168", "Ru 0.441 2.878 21.723", "Ru 1.821 0.705 22.482"]}}, "perfect_crystal_r2SCAN": {"space_group": "P6_3/mmc (194)", "unstrained_cell_to_which_the_indices_refer": {"a_ang": 2.704, "b_ang": 2.704, "c_ang": 4.263, "alpha": 90.0, "beta": 90.0, "gamma": 120.0}, "bulk_modulus_at_fixed_shape_and_sites_GPa": 338, "stress_xx_yy_zz_GPa_tension_positive": [12.0, 13.9, 0.0], "atoms": [{"element": "Ru", "neighbours_ang": "2 Ru at 2.672, 4 Ru at 2.685, 4 Ru at 2.694, 2 Ru at 2.758", "bader_charge_e": 0.0}]}, "run_times": ["r²SCAN relaxation of the perfect crystal, in the DFT code (2 atoms): 19 s on 8 vCPUs (AMD EPYC).", "a search of paths of slip on the learned potential PET-MAD (12 atoms): 28 s on 16 vCPUs (Intel Xeon).", "r²SCAN single points of the perfect crystal, in the DFT code (20 atoms): 283 s on 8 vCPUs (AMD EPYC).", "r²SCAN relaxations and single points along a slip, in the DFT code, 2 runs (20 atoms): 356 to 1,603 s each on 16 vCPUs (AMD EPYC).", "r²SCAN relaxations and single points along a slip, in the DFT code, in which at least one calculation stopped for want of memory, 3 runs (20 atoms): 772 to 5,652 s each on 16 vCPUs (AMD EPYC).", "PBEsol search for the perfect crystal's volume, in the DFT code (2 atoms): 7 s on 8 vCPUs (AMD EPYC).", "PBEsol single points on r²SCAN's structures, in the DFT code (20 atoms): 309 s on 32 vCPUs (AMD EPYC).", "RPBE search for the perfect crystal's volume, in the DFT code (2 atoms): 9 s on 8 vCPUs (AMD EPYC).", "RPBE single points on r²SCAN's structures, in the DFT code (20 atoms): 294 s on 32 vCPUs (AMD EPYC).", "LDA search for the perfect crystal's volume, in the DFT code (2 atoms): 7 s on 8 vCPUs (AMD EPYC).", "LDA single points on r²SCAN's structures, in the DFT code (20 atoms): 41 s on one H100."]}